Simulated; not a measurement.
{"reaction": "Ni(CH2CHCH2)Cp + SiH4 → Ni(SiH3)Cp + CH3CHCH2", "what": "Silylation in the gas: the SiH3 of SiH4 takes the place of CH2CHCH2 on Ni, and that leaves with its H.", "abbreviations": {"Cp": "cyclopentadienyl, C5H5", "CH2CHCH2": "allyl"}, "about": "One reaction of two uncharged molecules in the gas. The first is a precursor for atomic layer or chemical vapour deposition, a fragment of one or the product of its earlier exchanges, and the other a co-reactant, etchant, by-product or radical that it may meet. Such reactions run where doses overlap, and are only analogues of those on a surface. The reaction was listed by rule, so the same pair may react faster in another way, and its molecules may never have been made. Each is taken as a monomer, though some, such as BH3 and many of Al's, dimerise. Formulas show which atoms are joined, and no multiple bonds.", "method": {"program": "PySCF 2.15.1, in Gaussian basis sets with density fitting. Elements beyond Kr have scalar-relativistic core potentials, and lighter ones no relativity.", "search": "The learned potential OrbMol-v2 searched each molecule's shapes, conformers and spins. It sought the path from random guesses with the bonds half made, and by drawing the free molecules together, and followed each saddle down on both sides. Isomers of one complex are taken to interconvert freely.", "structures": "The lowest few forms of each molecule and the lowest path's saddles were relaxed in ωB97X-D3(BJ), in def2-TZVP with def2-SVP on C and H. So were that path's intermediates, and the reactants' complex and the deepest one where the potential binds them by over 34 kJ/mol, in one whole spin. That functional also gave the harmonic vibrations (by finite differences), the dipoles, the Mayer bond orders and the Hirshfeld charges, whose free atoms are spherical, spin-restricted Hartree–Fock ones.", "energies": "Single points on those structures in def2-TZVPD, with no counterpoise correction. ωB97M-V is the main method, and each molecule has the spin that is lowest in it. Open shells are unrestricted, and so is a singlet saddle, pair's complex or molecule with a partly filled d shell, where ωB97X-D3(BJ) finds that lower. Those states were tested for stability only in that functional, from which the others start. The d⁰ molecules of Cr, Ru and Os were tested too, unless a doubt says otherwise, but are taken as open shells only where all four functionals prefer that by 8 kJ/mol or more, since exact exchange favours it. Other singlet molecules are restricted and untested. r²SCAN has no exact exchange, and usually puts barriers too low. Spin–orbit coupling is left out, but for the levels of free O, OH and halogen atoms, which are from separate first-order PBE0 runs in our DFT code.", "CCSD(T)": "On restricted Hartree–Fock orbitals with a frozen core, in def2-TZVPP, plus MP2's change on going to def2-QZVPP. It isn't extrapolated to a complete basis. Transition metals' outer s and p shells, and the d shells of Ga to Br and In to I, are correlated in these valence bases with no counterpoise correction, which overbinds their saddles and complexes (by up to 26 kJ/mol, or 39%, in a few tests in MP2).", "thermal_terms": "Ideal gases at 1 bar, of rigid rotors with unscaled harmonic vibrations, each in one conformer. The entropy of modes under about 100 cm⁻¹ is damped by Grimme's formula. All the methods share these terms.", "rates": "Transition-state theory from the free reactants over each saddle, with Eckart's tunnelling. That is in series with their meeting, as hard spheres 5 Å across, and with the products' parting, by detailed balance with such a meeting (or for a single product, with its falling apart at kT/h). They're forward rates, in the limit of high pressure, with any complex in a steady state. An error of 10 kJ/mol changes one eightfold at 300 °C. The shared entropies' error can be tenfold too, and isn't in the spread."}, "known_errors": ["Against measurements on small molecules, ωB97M-V missed three of our five marks. Its reaction enthalpies are off by 7 kJ/mol on average (8%) in 27 cases with no transition metal, which passed, and by 20 (24%) in 14 with one, which missed. Its 16 rates of abstraction are off threefold on average, which passed. Its 12 other rates are off twentyfold, and their changes between like cases by 106%, which missed. The worst are its only two of transition metals: Ti(NMe2)4 with NH3 is ten million times too slow, for no known reason, and Fe(CO)4 with H2, which changes spin, 20,000 times too fast. Its 20 activation energies are off by 7 kJ/mol (42%), which missed. In that order CCSD(T), which lacks that Ti case, is off by 6%, 16%, elevenfold, eightfold and 21%. Four more cases have no calculated rate. Nearly all the rates are of silanes and germanes, and none is of Mo, W, Ru, Rh or Ir, nor of an exchange between centres, a silylation, an addition to an oxo or a transfer of O.", "In 47 random cases with a rate, most of them small, a separate search from other random starts gave one over ten times higher in 1 (2%), by 300,000 times, and over ten times lower in 2.", "DFT refines only the potential's lowest saddle for a stage, unless that fails. "], "molecules": {"Ni(CH2CHCH2)Cp": {"spin": "singlet", "reacting_bonds": ["Ni–C 1.94 Å, order 0.55; summed over that group's 3 donor atoms, 1.96"], "charges_e": ["Ni +0.10"], "dipole_D": 0.98, "symmetry_number": 1}, "SiH4": {"spin": "singlet", "reacting_bonds": ["H–Si 1.48 Å, order 0.96"], "dipole_D": 0.0, "symmetry_number": 12}, "Ni(SiH3)Cp": {"spin": "triplet", "other_spins_over_it_kJ_mol": {"singlet, as one determinant that mixes spins (⟨S²⟩ is 0.76 in ωB97M-V), so the pure spin's gap can be twice this": {"ωB97M-V": 35.0, "PW6B95-D3(BJ)": 33.7, "PBE0-D3(BJ)": 35.3, "r²SCAN-D4": 23.4}}, "reacting_bonds": ["Ni–Si 2.32 Å, order 0.95"], "charges_e": ["Ni +0.20"], "dipole_D": 3.24, "symmetry_number": 1}, "CH3CHCH2": {"spin": "singlet", "reacting_bonds": ["H–C 1.10 Å, order 0.96"], "dipole_D": 0.39, "symmetry_number": 1}}, "reaction_enthalpy_at_298_K_kJ_mol": {"ωB97M-V": 63.1, "PW6B95-D3(BJ)": 61.4, "PBE0-D3(BJ)": 55.0, "r²SCAN-D4": 99.1, "CCSD(T)": 134.2, "range": "79.2 kJ/mol, 96% of their mean size", "signs": "agree"}, "of_which_zero_point_kJ_mol": 3.6, "reaction_entropy_at_298_K_J_mol_K": 73.7, "ωB97M-V_reaction_free_energy_at_1_bar_kJ_mol": {"100 °C": 36.0, "200 °C": 29.2, "300 °C": 22.5, "400 °C": 15.9}, "paths": [{"whole_spin": "singlet", "tries": 160, "path": "The lowest found. A lower one may exist.", "stages": [{"imaginary_mode_cm-1": "800i", "enthalpy_over_the_free_reactants_at_298_K_kJ_mol": {"ωB97M-V": 79.7, "PW6B95-D3(BJ)": 84.8, "PBE0-D3(BJ)": 69.5, "r²SCAN-D4": 60.5, "range": "24.3 kJ/mol, 33% of their mean size", "signs": "agree"}, "of_which_zero_point_kJ_mol": 3.4, "entropy_at_298_K_J_mol_K": -133.1, "parting": ["Ni–C 1.98 Å, order 0.72; summed over that group's 3 donor atoms, 0.81", "H–Si 2.15 Å, order 0.16"], "forming": ["Ni–Si 2.20 Å, order 0.77", "H–C 1.62 Å, order 0.26"], "other_bonds_between_the_two": ["Ni–H 1.43 Å, order 0.55", "C–Si 2.96 Å, order 0.14"], "charge_on_the_first_reactants_atoms_e": 0.03, "structure_Å": "Ni 0.00 0.00 0.00; C -1.87 -2.18 -2.29; H -1.22 -3.06 -2.34; H -2.47 -1.95 -3.18; C -1.93 -1.41 -1.19; H -2.59 -0.53 -1.20; C -1.13 -1.62 0.05; H -1.71 -1.45 0.97; H -0.74 -2.65 0.07; C 0.76 1.90 -0.22; H 1.55 2.18 -0.90; C 0.92 1.58 1.17; H 1.87 1.48 1.69; C -0.36 1.33 1.71; H -0.58 1.03 2.73; C -1.33 1.55 0.67; H -2.41 1.44 0.78; C -0.65 1.94 -0.51; H -1.10 2.19 -1.47; Si 1.34 -0.64 -1.63; H 0.45 -1.34 0.21; H 2.77 -0.34 -1.34; H 0.98 0.08 -2.88; H 1.25 -2.10 -1.94"}], "lowest_complexes_found": [{"what": "the products' complex", "enthalpy_over_the_free_reactants_at_298_K_kJ_mol": {"ωB97M-V": -62.5, "PW6B95-D3(BJ)": -56.6, "PBE0-D3(BJ)": -70.5, "r²SCAN-D4": -75.3, "range": "18.7 kJ/mol, 28% of their mean size", "signs": "agree"}, "entropy_at_298_K_J_mol_K": -139.7, "parting": ["Ni–C 1.97 Å, order 0.67; summed over that group's 3 donor atoms, 1.33", "H–Si 4.23 Å, order 0.00"], "forming": ["Ni–Si 2.20 Å, order 0.85", "H–C 1.10 Å, order 0.96"], "other_bonds_between_the_two": ["C–Si 2.92 Å, order 0.13"], "charge_on_the_first_reactants_atoms_e": 0.04}]}, {"whole_spin": "triplet", "tries": 184, "path": "The lowest found. A lower one may exist.", "stages": [{"saddle_between": "the reactants' complex and the products' complex, by descents on the potential, whose saddle is like this one", "imaginary_mode_cm-1": "1193i", "enthalpy_over_the_free_reactants_at_298_K_kJ_mol": {"ωB97M-V": 117.2, "PW6B95-D3(BJ)": 108.5, "PBE0-D3(BJ)": 92.5, "r²SCAN-D4": 107.0, "range": "24.7 kJ/mol, 23% of their mean size", "signs": "agree"}, "of_which_zero_point_kJ_mol": -2.8, "entropy_at_298_K_J_mol_K": -120.8, "parting": ["Ni–C 2.12 Å, order 0.41; summed over that group's 3 donor atoms, 1.24", "H–Si 1.89 Å, order 0.32"], "forming": ["Ni–Si 2.35 Å, order 0.60", "H–C 1.61 Å, order 0.33"], "other_bonds_between_the_two": ["Ni–H 1.63 Å, order 0.34"], "charge_on_the_first_reactants_atoms_e": 0.09, "spin_on_them": 1.91, "structure_Å": "Ni 0.00 0.00 0.00; C -1.98 -0.70 -1.09; H -1.92 -1.08 -2.12; H -2.84 -0.06 -0.89; C -1.47 -1.52 -0.03; H -1.93 -1.44 0.96; C -0.28 -2.22 -0.16; H 0.09 -2.53 -1.15; H 0.14 -2.76 0.69; C 0.08 2.10 0.72; H -0.31 2.93 0.14; C 1.41 1.59 0.64; H 2.21 1.97 0.00; C 1.51 0.50 1.55; H 2.40 -0.12 1.71; C 0.25 0.34 2.19; H 0.00 -0.42 2.93; C -0.63 1.33 1.68; H -1.67 1.47 1.96; Si 1.15 -0.14 -2.05; H 2.48 -0.63 -1.60; H 1.39 1.17 -2.71; H -0.64 0.09 -1.49; H 0.70 -1.09 -3.12"}]}], "rates": {"whole_spin": "singlet", "°C": [100, 200, 300, 400], "log10_rate_constant_cm3_per_molecule_and_s": {"ωB97M-V": [-24.4, -22.0, -20.3, -19.1], "PW6B95-D3(BJ)": [-25.1, -22.5, -20.8, -19.5], "PBE0-D3(BJ)": [-23.0, -20.8, -19.4, -18.3], "r²SCAN-D4": [-21.9, -19.9, -18.6, -17.7], "range": [3.2, 2.6, 2.2, 1.8]}, "ωB97M-V_log10_chance_per_collision": [-15.0, -12.6, -11.0, -9.9], "ωB97M-V_limited_at_300_°C_by": "a saddle", "ωB97M-V_tunnelling_factor_at_the_highest_saddle": [1.5, 1.3, 1.2, 1.1]}, "doubts": ["Some of these results are doubtful; see the notes after them."], "notes_on_the_results": {"doubts": ["CCSD(T) is unsure for Ni(CH2CHCH2)Cp, whose T1 diagnostic is 0.048.", "CCSD(T) is unsure for Ni(SiH3)Cp, whose T1 diagnostic is 0.054.", "On the potential the singlet saddle's descent towards the reactants stops in a strained form, about 49 kJ/mol over them. The way between the two wasn't sought, so the barrier may be higher.", "The rate is the singlet path's, which the products in their lowest spins can reach only by a change of spin. That crossing wasn't calculated, and can make it far slower, unless they can first form in that spin at little cost."]}, "run_times": ["search over shapes, conformers and spins, with the learned potential OrbMol-v2, 4 runs (5 to 19 atoms): 13 to 191 s each on 4 vCPUs (AMD EPYC, Intel Xeon).", "ωB97X-D3(BJ) relaxations and vibrations, and single points in four functionals, in PySCF, 2 runs (15 to 19 atoms): 1,217 to 2,501 s each on 8 vCPUs (AMD EPYC, Intel Xeon).", "ωB97X-D3(BJ) relaxations and vibrations, and single points in four functionals, in PySCF, 2 runs (5 to 9 atoms): 24 to 117 s each on 4 vCPUs (AMD EPYC).", "search for a reaction's path, with the learned potential OrbMol-v2, 4 runs (24 atoms): 473 to 1,327 s each on 16 vCPUs (AMD EPYC, Intel Xeon).", "ωB97X-D3(BJ) saddle search and vibrations, and single points in four functionals, in PySCF, 2 runs (24 atoms): 2,318 to 3,706 s each on 8 vCPUs (AMD EPYC).", "ωB97X-D3(BJ) relaxation of a complex, its vibrations, and single points in four functionals, in PySCF (24 atoms): 3,717 s on 8 vCPUs (AMD EPYC).", "CCSD(T) in a triple-zeta basis, and MP2 in that and a quadruple-zeta one, in PySCF, 2 runs (15 to 19 atoms): 6,221 to 15,510 s each on 32 vCPUs (AMD EPYC).", "CCSD(T) in a triple-zeta basis, and MP2 in that and a quadruple-zeta one, in PySCF, 2 runs (5 to 9 atoms): 38 to 78 s each on 4 vCPUs (AMD EPYC, Intel Xeon)."]}